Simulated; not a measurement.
{"series": "Thermal ALD from WCl6 and SiH4", "what_changes": "the film or its face", "about": "These values are gathered from the members' own records, and the series may have further members that aren't given here. A pair of members is compared in the methods that have both. The methods disagree on it if two put it in opposite orders, each by more than any stated margin, and it's otherwise too close to tell if one is within that margin. Signs are counted likewise. A percentage is null where the mean size is within the margin. Agreement between methods doesn't show that they're right.", "quantities": [{"quantity": "the lowest temperature at which the film grows, limited or not, in K", "methods_and_checks": ["Our own mean-field simulations of thermal ALD on one face of the film, every 25 °C from 50 to 650 °C, with rate constants from plane-wave DFT: rev-vdW-DF2's structures and vibrations, and each functional's single points. Doses are 10 Pa of the precursor for 2 s and 100 Pa of each co-reactant for 10 s. optB88-vdW is close kin to rev-vdW-DF2, and RPBE has no dispersion, which can give a molecule a false barrier to landing. The model has only the film's own surface and buries free carbon only where a quantity says so, so it can miss the decomposition that ends a real window. It assumes that by-products never return, so that an uphill cycle can run, that a dose of Si or B limits itself, and that just one layer of a compound film can react in a cycle, and mixes freely. It also assumes that H and a co-reactant's own species don't crowd the precursor's, though in DFT's layers they do. Many windows rest on that, so a note gives rev-vdW-DF2's value with shared crowding where it differs. Each cycle has its own list of steps, whose choice can change a carbon-bearing precursor's growth hundreds of times, and decide whether there is any. A full layer can jam, since a step's products need their whole size in it, which can give a false lack of growth. Growth can be very sensitive to those sizes: making one residue 7% smaller cut one cycle's a hundredfold, and giving fragments that differ only in H their own sizes, in place of one, moved some onsets by over 200 K, in several functionals alike. Growth counts as the film's where it's near its composition, the precursor doesn't go on depositing with its residues, and no one foreign solid stays favoured, with over one atom a nm² of its foreign elements on the face, through all the doses (in unlimited growth, the precursor's) of the last cycle, or of most of the last ones where they swing. One usually is after some dose, so a real film may be impure. Growth doesn't count as self-limited where a longer dose of the precursor, or of a co-reactant with Al or Zn, was found to raise the deposit steeply, to several layers. All four functionals put every checked deposition from a halide, a carbonyl or RuO4 too far uphill, by about half of its enthalpy's mean size, so a lack of growth, or etching, may be false even where they agree. This model missed our pass mark against published processes (70% of each outcome right, and temperatures within 50 K, better than guessing their median and 75% in order). So did an earlier version, whose cases guided its changes. It ran at its own doses, on flat faces, and is fitted to no case, but wasn't built blind to any. Growth counted, self-limited or not, at any temperature that the paper tried, unless one foreign solid stayed favoured. The figures are rev-vdW-DF2's. Its new cases are too few for a pass. Of 6 processes that grew the metal, it grew it in 3, but all of those are just old cases with one more dose. In 6 that grew an oxide or a nitride, it grew no metal, but nothing else either. For 7 precursors, its temperatures of decomposition were a mean 219 K from the published ones (42% of the absolute temperature; +162 K with its sign), or 120 K (23%; +40 K) if their carbon can become graphite, against 85 K for guessing their median. Many of the published ones are only upper bounds, and one is disputed. On the old cases, which are no test of the changes, it grew the metal in 19 of the 24 that did (RPBE in 4, and rev-vdW-DF2 in 2 if every adsorbate crowds every other), and wrongly in 3 of the 11 that didn't. It was off by 78 K (16%; +58 K) in 18 lowest reported temperatures of growth, against 47 K for guessing, and by 267 K (50%; +255 K) in 8 of decomposition, or 126 K (24%; +37 K) with graphite, against 86 K. Temperatures outside 50 to 650 °C count as those ends, and without graphite 9 of the 15 precursors didn't decompose below 650 °C. Most of the processes that grew the metal burn the ligands of Ru, Rh or Ir, and none confirms the model's growth from a chloride, or of a silicide or an aluminide. The model also missed our pass mark on published processes for Co, Cu, Ni, Pt, W and four nitrides, with no silicide or aluminide among them. They were listed beforehand, but the model was then changed after runs on closely related cycles, and a few weren't calculated. In rev-vdW-DF2 it grew the metal in 13 of 15 that did (7 if every adsorbate crowds every other, and 4 in RPBE), though two of those were only a Cu precursor's own decomposition. The count stayed at 13 until more of nitrogen's steps were added, which made it 14, but that came after these results had been seen, so the gain is no test. It grew the metal in just 2 of 12 more that had been set aside as poorer tests. It grew a conducting nitride in 2 of 10 that did, and only from 450 °C. Of 28 that gave an oxide, another nitride or nothing, it wrongly grew the conductor in 11 (4 with that crowding), and nothing in 14. With O₂ or O₃ as the only co-reactant, all 12 processes of Co, Cu, Ni and W really gave oxides, but it gave the metal in 7. It was off by a mean 122 K (23% of the absolute temperature; +89 K with its sign) in 11 lowest reported temperatures of growth, most of all on the nitrides, against 79 K for guessing their median. In 11 temperatures of decomposition, many only bounds and none on Cu or Ni, it was off by 264 K (51%; +264 K), or 135 K (26%; +84 K) with graphite, against 66 K. Those figures count as 650 °C the 2 that didn't grow below that, and the 7 that didn't decompose (1 with graphite)."], "members": [{"member": "W(110)", "note": "With shared crowding, 748 K. At 350 °C rev-vdW-DF2 favours solid WCl3 after WCl6, by 0.16 eV an atom; and WSi2 after SiH4, by 0.71 eV an atom. The model keeps such atoms on top, for another dose to remove, so a real film may be less pure, or that solid. WCl4 or WCl5 leaves as fast as its vapour pressure in the model allows at 125 °C in rev-vdW-DF2; 50 to 100 °C in optB88-vdW. That rate is an upper bound, and the pressure can be several powers of ten off, so any etching, onset or end of growth there is unsure.", "rev-vdW-DF2": 573.0, "r²SCAN+rVV10": 698.0, "optB88-vdW": 548.0, "RPBE": 548.0}, {"member": "tetragonal WSi₂(112)", "note": "None up to 923 K in RPBE. With shared crowding, none. At 375 °C rev-vdW-DF2 favours solid WCl3 after WCl6, by 0.11 eV an atom. The model keeps such atoms on top, for another dose to remove, so a real film may be less pure, or that solid. Up to 400 °C the film is etched as WCl5 in only some functionals (325 °C in RPBE), so that may be their error. Up to 400 °C the film is etched as WCl4 in only some functionals (350 to 400 °C in RPBE), so that may be their error. Whether the film grows up to 400 °C in rev-vdW-DF2 is reversed if a metal atom can join or leave the film with one halogen, as at a kink. In rev-vdW-DF2 at 250 to 400 °C a dose converts or removes nearly all of the main solid in the one layer within reach, so with a deeper reach it might go on. Near or below the simulated amounts of Cl* and Si*, DFT's layers rebuild the face or react, so their saturation is unsure, and a real face may go on reacting.", "rev-vdW-DF2": 623.0, "r²SCAN+rVV10": 698.0, "optB88-vdW": 648.0}], "agreement": {"margin": 25.0, "all methods but RPBE": {"on_each_member's_sign": {"agree": 2, "disagree": 0}, "on_each_pair's_order": {"agree": 0, "disagree": 0, "too_close_to_tell": 1}}, "all methods": {"on_each_member's_sign": {"agree": 2, "disagree": 0}, "on_each_pair's_order": {"agree": 0, "disagree": 0, "too_close_to_tell": 1}}, "r²SCAN+rVV10 against rev-vdW-DF2": {"on_each_member's_sign": {"agree": 2, "disagree": 0}, "on_each_pair's_order": {"agree": 0, "disagree": 0, "too_close_to_tell": 1}, "mean_difference": 100.0, "mean_absolute_difference_as_percent_of_the_mean_size": 16.7, "mean_absolute_difference_in_changes_between_members_as_percent_of_their_mean_size": 100.0}, "optB88-vdW against rev-vdW-DF2": {"on_each_member's_sign": {"agree": 2, "disagree": 0}, "on_each_pair's_order": {"agree": 1, "disagree": 0}, "mean_difference": 0.0, "mean_absolute_difference_as_percent_of_the_mean_size": 4.2, "mean_absolute_difference_in_changes_between_members_as_percent_of_their_mean_size": 100.0}}}, {"quantity": "the width of the film's window of self-limited growth up to 400 °C, in K (25 for each temperature in it)", "methods_and_checks": ["Our own mean-field simulations of thermal ALD on one face of the film, every 25 °C from 50 to 650 °C, with rate constants from plane-wave DFT: rev-vdW-DF2's structures and vibrations, and each functional's single points. Doses are 10 Pa of the precursor for 2 s and 100 Pa of each co-reactant for 10 s. optB88-vdW is close kin to rev-vdW-DF2, and RPBE has no dispersion, which can give a molecule a false barrier to landing. The model has only the film's own surface and buries free carbon only where a quantity says so, so it can miss the decomposition that ends a real window. It assumes that by-products never return, so that an uphill cycle can run, that a dose of Si or B limits itself, and that just one layer of a compound film can react in a cycle, and mixes freely. It also assumes that H and a co-reactant's own species don't crowd the precursor's, though in DFT's layers they do. Many windows rest on that, so a note gives rev-vdW-DF2's value with shared crowding where it differs. Each cycle has its own list of steps, whose choice can change a carbon-bearing precursor's growth hundreds of times, and decide whether there is any. A full layer can jam, since a step's products need their whole size in it, which can give a false lack of growth. Growth can be very sensitive to those sizes: making one residue 7% smaller cut one cycle's a hundredfold, and giving fragments that differ only in H their own sizes, in place of one, moved some onsets by over 200 K, in several functionals alike. Growth counts as the film's where it's near its composition, the precursor doesn't go on depositing with its residues, and no one foreign solid stays favoured, with over one atom a nm² of its foreign elements on the face, through all the doses (in unlimited growth, the precursor's) of the last cycle, or of most of the last ones where they swing. One usually is after some dose, so a real film may be impure. Growth doesn't count as self-limited where a longer dose of the precursor, or of a co-reactant with Al or Zn, was found to raise the deposit steeply, to several layers. All four functionals put every checked deposition from a halide, a carbonyl or RuO4 too far uphill, by about half of its enthalpy's mean size, so a lack of growth, or etching, may be false even where they agree. This model missed our pass mark against published processes (70% of each outcome right, and temperatures within 50 K, better than guessing their median and 75% in order). So did an earlier version, whose cases guided its changes. It ran at its own doses, on flat faces, and is fitted to no case, but wasn't built blind to any. Growth counted, self-limited or not, at any temperature that the paper tried, unless one foreign solid stayed favoured. The figures are rev-vdW-DF2's. Its new cases are too few for a pass. Of 6 processes that grew the metal, it grew it in 3, but all of those are just old cases with one more dose. In 6 that grew an oxide or a nitride, it grew no metal, but nothing else either. For 7 precursors, its temperatures of decomposition were a mean 219 K from the published ones (42% of the absolute temperature; +162 K with its sign), or 120 K (23%; +40 K) if their carbon can become graphite, against 85 K for guessing their median. Many of the published ones are only upper bounds, and one is disputed. On the old cases, which are no test of the changes, it grew the metal in 19 of the 24 that did (RPBE in 4, and rev-vdW-DF2 in 2 if every adsorbate crowds every other), and wrongly in 3 of the 11 that didn't. It was off by 78 K (16%; +58 K) in 18 lowest reported temperatures of growth, against 47 K for guessing, and by 267 K (50%; +255 K) in 8 of decomposition, or 126 K (24%; +37 K) with graphite, against 86 K. Temperatures outside 50 to 650 °C count as those ends, and without graphite 9 of the 15 precursors didn't decompose below 650 °C. Most of the processes that grew the metal burn the ligands of Ru, Rh or Ir, and none confirms the model's growth from a chloride, or of a silicide or an aluminide. The model also missed our pass mark on published processes for Co, Cu, Ni, Pt, W and four nitrides, with no silicide or aluminide among them. They were listed beforehand, but the model was then changed after runs on closely related cycles, and a few weren't calculated. In rev-vdW-DF2 it grew the metal in 13 of 15 that did (7 if every adsorbate crowds every other, and 4 in RPBE), though two of those were only a Cu precursor's own decomposition. The count stayed at 13 until more of nitrogen's steps were added, which made it 14, but that came after these results had been seen, so the gain is no test. It grew the metal in just 2 of 12 more that had been set aside as poorer tests. It grew a conducting nitride in 2 of 10 that did, and only from 450 °C. Of 28 that gave an oxide, another nitride or nothing, it wrongly grew the conductor in 11 (4 with that crowding), and nothing in 14. With O₂ or O₃ as the only co-reactant, all 12 processes of Co, Cu, Ni and W really gave oxides, but it gave the metal in 7. It was off by a mean 122 K (23% of the absolute temperature; +89 K with its sign) in 11 lowest reported temperatures of growth, most of all on the nitrides, against 79 K for guessing their median. In 11 temperatures of decomposition, many only bounds and none on Cu or Ni, it was off by 264 K (51%; +264 K), or 135 K (26%; +84 K) with graphite, against 66 K. Those figures count as 650 °C the 2 that didn't grow below that, and the 7 that didn't decompose (1 with graphite)."], "members": [{"member": "W(110)", "note": "With shared crowding, 0 K. At 350 °C rev-vdW-DF2 favours solid WCl3 after WCl6, by 0.16 eV an atom; and WSi2 after SiH4, by 0.71 eV an atom. The model keeps such atoms on top, for another dose to remove, so a real film may be less pure, or that solid. WCl4 or WCl5 leaves as fast as its vapour pressure in the model allows at 125 °C in rev-vdW-DF2; 50 to 100 °C in optB88-vdW. That rate is an upper bound, and the pressure can be several powers of ten off, so any etching, onset or end of growth there is unsure.", "rev-vdW-DF2": 125.0, "r²SCAN+rVV10": 0.0, "optB88-vdW": 150.0, "RPBE": 150.0}, {"member": "tetragonal WSi₂(112)", "note": "With shared crowding, 0 K. At 375 °C rev-vdW-DF2 favours solid WCl3 after WCl6, by 0.11 eV an atom. The model keeps such atoms on top, for another dose to remove, so a real film may be less pure, or that solid. Up to 400 °C the film is etched as WCl5 in only some functionals (325 °C in RPBE), so that may be their error. Up to 400 °C the film is etched as WCl4 in only some functionals (350 to 400 °C in RPBE), so that may be their error. Whether the film grows up to 400 °C in rev-vdW-DF2 is reversed if a metal atom can join or leave the film with one halogen, as at a kink. In rev-vdW-DF2 at 250 to 400 °C a dose converts or removes nearly all of the main solid in the one layer within reach, so with a deeper reach it might go on. Near or below the simulated amounts of Cl* and Si*, DFT's layers rebuild the face or react, so their saturation is unsure, and a real face may go on reacting.", "rev-vdW-DF2": 75.0, "r²SCAN+rVV10": 0.0, "optB88-vdW": 50.0, "RPBE": 0.0}], "agreement": {"margin": 25.0, "all methods but RPBE": {"on_each_member's_sign": {"agree": 0, "disagree": 0, "too_close_to_tell": 2}, "on_each_pair's_order": {"agree": 0, "disagree": 0, "too_close_to_tell": 1}}, "all methods": {"on_each_member's_sign": {"agree": 0, "disagree": 0, "too_close_to_tell": 2}, "on_each_pair's_order": {"agree": 0, "disagree": 0, "too_close_to_tell": 1}}, "r²SCAN+rVV10 against rev-vdW-DF2": {"on_each_member's_sign": {"agree": 0, "disagree": 0, "too_close_to_tell": 2}, "on_each_pair's_order": {"agree": 0, "disagree": 0, "too_close_to_tell": 1}, "mean_difference": -100.0, "mean_absolute_difference_as_percent_of_the_mean_size": 100.0, "mean_absolute_difference_in_changes_between_members_as_percent_of_their_mean_size": 100.0}, "optB88-vdW against rev-vdW-DF2": {"on_each_member's_sign": {"agree": 2, "disagree": 0}, "on_each_pair's_order": {"agree": 1, "disagree": 0}, "mean_difference": 0.0, "mean_absolute_difference_as_percent_of_the_mean_size": 25.0, "mean_absolute_difference_in_changes_between_members_as_percent_of_their_mean_size": 100.0}, "RPBE against rev-vdW-DF2": {"on_each_member's_sign": {"agree": 1, "disagree": 0, "too_close_to_tell": 1}, "on_each_pair's_order": {"agree": 1, "disagree": 0}, "mean_difference": -25.0, "mean_absolute_difference_as_percent_of_the_mean_size": 50.0, "mean_absolute_difference_in_changes_between_members_as_percent_of_their_mean_size": 200.0}}}]}